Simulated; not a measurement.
{"material": "P4/mmm FePd(001) on P6₃mc ZnO(11-20)", "family": "metals on semiconductors and insulators", "design": {"substrate": "ZnO", "film": "FePd", "fit": 1}, "method": "One abrupt interface between two stoichiometric slabs in vacuum, at 0 K, with the film strained to the substrate. Indices are on the axes of each space group's standard setting. Each crystal was relaxed beforehand in r²SCAN+rVV10 in VASP. The learned potential PET-MAD ranked its faces and endings, and with D3 chose the arrangement, and but for magnetic metals and some other magnets set the film's thinning and inner displacements and each slab's far face, which DFT holds as they are. r²SCAN+rVV10 in our DFT code (PAW, 480 eV, dipole correction) relaxed up to 6 Å on each side of the interface, and the same atoms of each slab alone, for up to three pairs of endings. The values are those of the pair with the highest work of separation less the cost of its two cuts, which is the potential's less what the bare slabs gain in DFT. Band edges are those of the unstrained bulk crystals in HSE06, plus any spin–orbit shift from r²SCAN in VASP, lined up by the atoms' potentials in each slab's middle, and followed to the interface along any field there.", "check_against_measurements": {"summary": "The barriers were compared with published measurements on 249 pairs, whatever face was measured and with a pair's two barriers related by its measured gap, and were 0.45 eV off for electrons and 0.53 for holes (root mean square), with the largest misses on wide gaps. Their differences between two substrates under one metal beat predicting none, though for electrons only narrowly without the gaps of over 5 eV, but those between two metals on one substrate didn't: they were 0.44 eV off against 0.38, though 70% of those measured at 0.2 eV or more had the right sign. The works were compared with those of 62 pairs, mostly from liquid drops on ceramics or glass and then raised by 28% (the median by which the solid metals' calculated surface energies exceed their liquids' measured surface tensions), and were 0.76 J/m² too high on average, most of all on nitrides, SiC and diamond, and their differences were worse than predicting none (1.04 against 0.54 J/m²). The dipole is unchecked. Where two metals' barriers were calculated to differ by 0.65 eV or more, the measured difference was typically a third of that, so a ranking of metals is the calculation's, and may not hold in real contacts. The 25 electron barriers that were calculated at 0.6 eV or less, with 1.5 eV or more for holes, were 0.5 eV too low on average. About a fifth of the library was added after this comparison: most of its magnets, ordered alloys and semimetals, every crystal of over 24 atoms, and those with Pr, Nd or a noble gas. Eleven electron barriers with those metals, seven of them Cr's, were then 0.77 eV off, or 0.43 without Cr on BN, which was 2.2 eV too low. Three more were stopped unfinished.", "properties": {"electron barrier": {"bar": "missed, with an error in a change of substrate of 0.63 eV, against a bar of 0.40 and 1.31 for predicting no change", "least_change_taken_as_resolved": "0.65 eV"}, "hole barrier": {"bar": "missed, with an error in a change of substrate of 0.80 eV, against a bar of 0.40 and 1.71 for predicting no change", "least_change_taken_as_resolved": "0.8 eV"}}, "failed": {"a barrier's change between two metals on one substrate": "an error of 0.44 eV, against a bar of 0.40 and 0.38 for predicting no change", "work of separation": "an error in a change of 1.04 J/m², against a bar of 0.45 and 0.54 for predicting no change"}}, "known_limit": "Against measurements of liquid metals on crystals with a gap, this method's works of separation did worse than predicting no change. They are those of ideal, clean faces, and can be many times the measured ones, above all on diamond, SiC and nitrides.", "warnings": ["r²SCAN often makes a magnetic metal's moments too large, as it may FePd's.", "Nothing tests how far the two crystals would react in time, or whether this interface could be grown. Other faces, endings or oxygen contents can give very different values."], "caution": "Some of these results are doubtful; see the notes after them.", "substrate": {"formula": "ZnO", "space_group": "P6_3mc", "lattice_lengths_A": [3.232, 3.232, 5.202], "face": "(11-20)", "cells_in_the_ending": 1, "outer_planes_before_relaxing": "Zn₂O₂, Zn₂O₂ at 1.6 Å", "on_the_relaxed_bare_face": "each element's outermost atom lies at a depth of 0.0 Å for O and 0.2 Å for Zn", "hse06_gap_eV": 2.52, "r2scan_rvv10_gap_without_spin_orbit_coupling_eV": 1.19, "spin_orbit_coupling_included": true, "bare_ionisation_energy_eV": 7.19, "bare_electron_affinity_eV": 4.67}, "film": {"formula": "FePd", "space_group": "P4/mmm", "lattice_lengths_A": [2.7, 2.7, 3.721], "face": "(001)", "cells_in_the_ending": 1, "outer_planes_before_relaxing": "Fe, Pd at 1.9 Å", "on_the_relaxed_bare_face": "each element's outermost atom lies at a depth of 0.0 Å for Fe and 1.8 Å for Pd", "note": "The lattice lengths are the unstrained crystal's, and the bare levels the strained film's.", "bare_work_function_eV": 4.49}, "fit": "4 cells of FePd(001) on 1 of ZnO(11-20), with [010] along [0001], in 29.1 Å² and 88 atoms; the film is strained by +3.7% and −3.7% in the plane and +0.0% along its normal", "values": {"electron_barrier_eV": 0.04, "hole_barrier_eV": 2.48, "work_of_separation_J_per_m2": 1.96, "shortest_distance_across_A": 1.95, "interface_dipole_eV": -0.22}, "standard_errors": {"electron_barrier_eV": 0.2, "hole_barrier_eV": 0.2, "interface_dipole_eV": 0.2}, "definitions": {"electron_barrier_eV": "The substrate's conduction edge less the Fermi level.", "hole_barrier_eV": "The Fermi level less the substrate's valence edge.", "work_of_separation_J_per_m2": "The energy to part the interface into two relaxed slabs, with the film still strained.", "shortest_distance_across_A": "The shortest distance between an atom of the substrate and one of the film.", "interface_dipole_eV": "How far joining raises the film's levels against the substrate's, from where a common vacuum level puts them.", "standard_errors": "Rough allowances for tied endings, a field in a slab, charge in r²SCAN's bands or a semimetal's gap on the k-mesh. They aren't statistical, and leave out the method's own error."}, "search": ["the learned potential PET-MAD, with D3's dispersion, relaxed 32 placings of 2 pairs of endings, and has a work of separation of 3.52 J/m² for this one", "ZnO ends, before relaxing and in one cell of its face, in Zn₂O₂, Zn₂O₂ at 1.6 Å", "FePd ends, before relaxing and in one cell of its face, in Fe, Pd at 1.9 Å", "the potential has no spin, and was given Cr in place of Fe", "in the search, magnetic FePd kept its bulk's structure throughout"], "other_endings": [], "bonding": "shortest distance across 1.95 Å (Fe–O, the film's atom first); contacts within 1.17 times their covalent radii and 0.7 Å of both atoms' shortest: Fe–O 20.6 per nm² at 1.95–2.10 Å, Fe–Zn 13.7 per nm² at 2.45–2.65 Å", "magnetism": ["bulk FePd is ferromagnetic, with 3.2 µB on Fe and 3.5 µB for each formula unit, which came lowest from 6 collinear starts in VASP's r²SCAN before it was relaxed, by 87 meV for each magnetic atom; longer and non-collinear orders weren't tried, and the real crystal's may differ", "in our DFT code's spheres, which differ from VASP's, its magnetic atoms nearest the interface have 3.0 to 3.2 µB on Fe, against 3.3 µB on Fe at the bare face; inside the slab they have 3.2 µB on Fe", "with spins started as in the bulk, the joined cell has 56.1 µB, and its parts 56.0"], "moments_of_the_structures_atoms_bohr_magnetons": [-0.0, -0.0, -0.0, -0.0, -0.0, -0.0, -0.0, -0.0, -0.0, -0.0, -0.0, -0.0, -0.0, -0.0, -0.0, -0.0, -0.0, -0.0, -0.0, -0.0, -0.0, -0.0, -0.0, -0.0, -0.0, -0.0, -0.0, -0.0, -0.0, -0.0, 0.0, 0.0, 0.0, 0.0, 0.0, 0.0, 0.0, 0.0, 0.0, 0.0, 0.0, 0.0, 0.0, 0.0, -0.0, 0.0, 0.0, 0.0, 0.01, 0.0, 0.01, -0.01, -0.01, -0.0, 0.23, 0.12, 0.28, 3.3, 0.38, 3.23, 0.38, 3.22, 0.38, 3.02, 0.28, 3.3, 0.38, 3.23, 0.37, 3.22, 0.39, 2.96, 0.28, 3.3, 0.38, 3.23, 0.38, 3.21, 0.41, 3.17, 0.28, 3.3, 0.38, 3.23, 0.37, 3.21, 0.35, 3.1], "structure": {"cell_A": [[5.202, 0.0, 0.0], [0.0, 5.598, 0.0], [0.0, 0.0, 50.4]], "symbols": "Zn Zn O O Zn Zn O O Zn Zn O O Zn Zn O O Zn Zn O O Zn Zn O O Zn Zn O O Zn Zn O O Zn Zn O O Zn Zn O O Zn Zn O O Zn Zn O O Zn Zn O O Zn Zn O O Pd Fe Pd Fe Pd Fe Pd Fe Pd Fe Pd Fe Pd Fe Pd Fe Pd Fe Pd Fe Pd Fe Pd Fe Pd Fe Pd Fe Pd Fe Pd Fe", "substrate_atoms": 56, "positions_from_the_learned_potential_A": [[5.06, 0.71, 7.7], [2.47, 4.9, 7.71], [3.24, 0.98, 7.46], [0.64, 4.63, 7.46], [5.2, 3.69, 9.03], [2.6, 1.91, 9.03], [3.23, 3.76, 9.08], [0.63, 1.84, 9.08], [5.19, 0.92, 10.71], [2.59, 4.68, 10.71], [3.22, 0.95, 10.68], [0.62, 4.65, 10.68], [0.0, 3.73, 12.3], [2.6, 1.87, 12.3], [3.23, 3.73, 12.3], [0.63, 1.87, 12.3], [0.0, 0.93, 13.91], [2.6, 4.66, 13.91], [3.23, 0.93, 13.91], [0.63, 4.66, 13.91], [0.0, 3.73, 15.53], [2.6, 1.87, 15.53], [3.23, 3.73, 15.53], [0.63, 1.87, 15.53], [0.0, 0.93, 17.15], [2.6, 4.66, 17.15], [3.23, 0.93, 17.15], [0.63, 4.66, 17.15], [0.0, 3.73, 18.76], [2.6, 1.87, 18.76], [3.23, 3.73, 18.76], [0.63, 1.87, 18.76], [0.0, 0.93, 20.38], [2.6, 4.66, 20.38], [3.23, 0.93, 20.38], [0.63, 4.66, 20.38], [0.0, 3.73, 21.99], [2.6, 1.87, 21.99], [3.23, 3.73, 21.99], [0.63, 1.87, 21.99], [0.02, 0.92, 23.61], [2.62, 4.68, 23.6], [3.25, 0.94, 23.59], [0.65, 4.66, 23.6], [0.0, 3.66, 25.14], [2.6, 1.93, 25.13], [3.24, 3.8, 25.29], [0.64, 1.8, 25.29], [0.03, 0.77, 26.9], [2.63, 4.84, 26.89], [3.3, 1.04, 26.72], [0.71, 4.57, 26.72], [0.49, 3.08, 28.08], [3.09, 2.52, 28.08], [3.02, 5.53, 29.17], [0.42, 0.09, 29.16], [0.46, 2.81, 42.94], [4.36, 4.21, 41.08], [0.46, 2.81, 39.22], [4.36, 4.21, 37.36], [0.46, 2.81, 35.5], [4.36, 4.21, 33.64], [0.46, 2.81, 31.78], [4.36, 4.21, 29.92], [3.06, 2.81, 42.94], [1.76, 4.21, 41.08], [3.06, 2.81, 39.22], [1.76, 4.21, 37.36], [3.06, 2.81, 35.5], [1.76, 4.21, 33.64], [3.06, 2.81, 31.78], [1.76, 4.21, 29.92], [0.46, 0.01, 42.94], [4.36, 1.41, 41.08], [0.46, 0.01, 39.22], [4.36, 1.41, 37.36], [0.46, 0.01, 35.5], [4.36, 1.41, 33.64], [0.46, 0.01, 31.78], [4.36, 1.41, 29.92], [3.06, 0.01, 42.94], [1.76, 1.41, 41.08], [3.06, 0.01, 39.22], [1.76, 1.41, 37.36], [3.06, 0.01, 35.5], [1.76, 1.41, 33.64], [3.06, 0.01, 31.78], [1.76, 1.41, 29.92]], "relaxed_positions_A": [[5.06, 0.71, 7.7], [2.47, 4.9, 7.71], [3.24, 0.98, 7.46], [0.64, 4.63, 7.46], [5.2, 3.69, 9.03], [2.6, 1.91, 9.03], [3.23, 3.76, 9.08], [0.63, 1.84, 9.08], [5.19, 0.92, 10.71], [2.59, 4.68, 10.71], [3.22, 0.95, 10.68], [0.62, 4.65, 10.68], [0.0, 3.73, 12.3], [2.6, 1.87, 12.3], [3.23, 3.73, 12.3], [0.63, 1.87, 12.3], [0.0, 0.93, 13.91], [2.6, 4.66, 13.91], [3.23, 0.93, 13.91], [0.63, 4.66, 13.91], [0.0, 3.73, 15.53], [2.6, 1.87, 15.53], [3.23, 3.73, 15.53], [0.63, 1.87, 15.53], [0.0, 0.93, 17.15], [2.6, 4.66, 17.15], [3.23, 0.93, 17.15], [0.63, 4.66, 17.15], [0.0, 3.73, 18.76], [2.6, 1.87, 18.76], [3.23, 3.73, 18.76], [0.63, 1.87, 18.76], [0.0, 0.93, 20.38], [2.6, 4.66, 20.38], [3.23, 0.93, 20.38], [0.63, 4.66, 20.38], [0.0, 3.73, 21.99], [2.6, 1.87, 21.99], [3.23, 3.73, 21.99], [0.63, 1.87, 21.99], [0.01, 0.9, 23.58], [2.63, 4.66, 23.64], [3.24, 0.93, 23.6], [0.65, 4.65, 23.59], [0.02, 3.65, 25.14], [2.61, 1.88, 25.19], [3.26, 3.75, 25.27], [0.64, 1.79, 25.23], [0.01, 0.74, 26.76], [2.72, 4.67, 27.05], [3.22, 0.95, 26.81], [0.76, 4.53, 26.72], [0.17, 3.47, 28.22], [2.99, 2.38, 28.17], [2.72, 5.34, 29.42], [0.23, 1.37, 28.6], [0.17, 2.49, 43.22], [4.07, 3.89, 41.35], [0.17, 2.49, 39.49], [4.07, 3.89, 37.63], [0.17, 2.49, 35.77], [4.12, 3.88, 33.91], [0.17, 2.52, 31.95], [3.94, 3.82, 30.17], [2.77, 2.49, 43.22], [1.47, 3.89, 41.35], [2.77, 2.49, 39.49], [1.47, 3.89, 37.63], [2.77, 2.49, 35.77], [1.43, 3.87, 33.91], [2.77, 2.46, 32.09], [1.5, 4.0, 30.26], [0.17, -0.3, 43.22], [4.07, 1.09, 41.35], [0.17, -0.3, 39.49], [4.07, 1.09, 37.63], [0.17, -0.3, 35.77], [4.12, 1.12, 33.92], [0.16, -0.27, 31.99], [4.11, 1.07, 30.13], [2.77, -0.3, 43.22], [1.47, 1.09, 41.35], [2.77, -0.3, 39.49], [1.47, 1.09, 37.63], [2.77, -0.3, 35.77], [1.42, 1.11, 33.91], [2.77, -0.32, 32.22], [1.51, 1.26, 30.07]], "largest_force_eV_per_A": 0.086}, "notes_on_the_results": {"warnings": ["The Fermi level has reached r²SCAN's own conduction band, whose carriers hold it back, so the barriers are less sure. The edges are read just behind the relaxed atoms.", "The joined cell has rearranged, moving an atom of O in ZnO by 1.9 Å, and another search could end elsewhere.", "The crystals have begun to react or mix, and the values include that. These atoms have lost at least half of their shortest bonds to their own crystal, and are bonded to the other: 1 Zn of ZnO (from O to Fe) and 1 O of ZnO (from Zn to Fe).", "Relaxation hadn't settled in the joined cell (0.09 eV/Å)."]}, "run_times": ["structure search with the learned potential PET-MAD and D3 (88 atoms): 242 s on 16 vCPUs (AMD EPYC).", "r²SCAN+rVV10 potentials and edges of a bulk crystal in our DFT code (4 atoms): 4 s on 16 vCPUs (AMD EPYC).", "HSE06 band edges of a bulk crystal in our DFT code (4 atoms): 13 s on 16 vCPUs (Intel Xeon).", "r²SCAN+rVV10 relaxation of a slab in our DFT code, 5 runs (32 to 88 atoms): 21 to 2,471 s each on 16 vCPUs (AMD EPYC).", "r²SCAN+rVV10 single point of a slab in our DFT code (88 atoms): 277 s on 60 vCPUs (Intel Xeon).", "r²SCAN+rVV10 single point of a slab in our DFT code, 2 runs (32 to 56 atoms): 17 to 58 s each on 16 vCPUs (AMD EPYC)."]}